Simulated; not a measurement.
{"material": "P6₄22 TaSi₂(0001) on P6₃/mmc MoTe₂(0001)", "family": "metals on semiconductors and insulators", "design": {"substrate": "MoTe2", "film": "TaSi2", "fit": 1}, "method": "One abrupt interface between two stoichiometric slabs in vacuum, at 0 K, with the film strained to the substrate. Indices are on the axes of each space group's standard setting. Each crystal was relaxed beforehand in r²SCAN+rVV10 in VASP. The learned potential PET-MAD ranked its faces and endings, and with D3 chose the arrangement, and but for magnetic metals and some other magnets set the film's thinning and inner displacements and each slab's far face, which DFT holds as they are. r²SCAN+rVV10 in our DFT code (PAW, 480 eV, dipole correction) relaxed up to 6 Å on each side of the interface, and the same atoms of each slab alone, for up to three pairs of endings. The values are those of the pair with the highest work of separation less the cost of its two cuts, which is the potential's less what the bare slabs gain in DFT. Band edges are those of the unstrained bulk crystals in HSE06, plus any spin–orbit shift from r²SCAN in VASP, lined up by the atoms' potentials in each slab's middle, and followed to the interface along any field there.", "check_against_measurements": {"summary": "The barriers were compared with published measurements on 249 pairs, whatever face was measured and with a pair's two barriers related by its measured gap, and were 0.45 eV off for electrons and 0.53 for holes (root mean square), with the largest misses on wide gaps. Their differences between two substrates under one metal beat predicting none, though for electrons only narrowly without the gaps of over 5 eV, but those between two metals on one substrate didn't: they were 0.44 eV off against 0.38, though 70% of those measured at 0.2 eV or more had the right sign. The works were compared with those of 62 pairs, mostly from liquid drops on ceramics or glass and then raised by 28% (the median by which the solid metals' calculated surface energies exceed their liquids' measured surface tensions), and were 0.76 J/m² too high on average, most of all on nitrides, SiC and diamond, and their differences were worse than predicting none (1.04 against 0.54 J/m²). The dipole is unchecked. Where two metals' barriers were calculated to differ by 0.65 eV or more, the measured difference was typically a third of that, so a ranking of metals is the calculation's, and may not hold in real contacts. The 25 electron barriers that were calculated at 0.6 eV or less, with 1.5 eV or more for holes, were 0.5 eV too low on average. About a fifth of the library was added after this comparison: most of its magnets, ordered alloys and semimetals, every crystal of over 24 atoms, and those with Pr, Nd or a noble gas. Eleven electron barriers with those metals, seven of them Cr's, were then 0.77 eV off, or 0.43 without Cr on BN, which was 2.2 eV too low. Three more were stopped unfinished.", "properties": {"electron barrier": {"bar": "missed, with an error in a change of substrate of 0.63 eV, against a bar of 0.40 and 1.31 for predicting no change", "least_change_taken_as_resolved": "0.65 eV"}, "hole barrier": {"bar": "missed, with an error in a change of substrate of 0.80 eV, against a bar of 0.40 and 1.71 for predicting no change", "least_change_taken_as_resolved": "0.8 eV"}}, "failed": {"a barrier's change between two metals on one substrate": "an error of 0.44 eV, against a bar of 0.40 and 0.38 for predicting no change", "work of separation": "an error in a change of 1.04 J/m², against a bar of 0.45 and 0.54 for predicting no change"}}, "known_limit": "Against measurements of liquid metals on crystals with a gap, this method's works of separation did worse than predicting no change. They are those of ideal, clean faces, and can be many times the measured ones, above all on diamond, SiC and nitrides.", "warnings": ["Nothing tests how far the two crystals would react in time, or whether this interface could be grown. Other faces, endings or oxygen contents can give very different values."], "substrate": {"formula": "MoTe2", "space_group": "P6_3/mmc", "lattice_lengths_A": [3.546, 3.546, 14.239], "face": "(0001)", "cells_in_the_ending": 1, "outer_planes_before_relaxing": "Te, Mo at 1.8 Å", "on_the_relaxed_bare_face": "each element's outermost atom lies at a depth of 0.0 Å for Te and 1.8 Å for Mo", "hse06_gap_eV": 1.21, "r2scan_rvv10_gap_without_spin_orbit_coupling_eV": 0.9, "spin_orbit_coupling_included": true, "bare_ionisation_energy_eV": 5.14, "bare_electron_affinity_eV": 3.93}, "film": {"formula": "TaSi2", "space_group": "P6_422", "lattice_lengths_A": [4.767, 4.767, 6.553], "face": "(0001)", "cells_in_the_ending": 1, "outer_planes_before_relaxing": "TaSi₂, TaSi₂ at 2.2 Å", "on_the_relaxed_bare_face": "each element's outermost atom lies at a depth of 0.0 Å for Si and 0.2 Å for Ta", "note": "The lattice lengths are the unstrained crystal's, and the bare levels the strained film's.", "bare_work_function_eV": 4.16}, "fit": "4 cells of TaSi₂(0001) on 7 of MoTe₂(0001), with [11-20] along [5-4-10], in 76.2 Å² and 156 atoms; the film is strained by −1.6% and −1.6% in the plane and +0.8% along its normal", "values": {"electron_barrier_eV": 0.28, "hole_barrier_eV": 0.93, "work_of_separation_J_per_m2": 0.77, "shortest_distance_across_A": 2.81, "interface_dipole_eV": -0.05}, "standard_errors": {}, "definitions": {"electron_barrier_eV": "The substrate's conduction edge less the Fermi level.", "hole_barrier_eV": "The Fermi level less the substrate's valence edge.", "work_of_separation_J_per_m2": "The energy to part the interface into two relaxed slabs, with the film still strained.", "shortest_distance_across_A": "The shortest distance between an atom of the substrate and one of the film.", "interface_dipole_eV": "How far joining raises the film's levels against the substrate's, from where a common vacuum level puts them."}, "search": ["the learned potential PET-MAD, with D3's dispersion, relaxed 32 placings, and has a work of separation of 1.07 J/m² for this one", "MoTe₂ ends, before relaxing and in one cell of its face, in Te, Mo at 1.8 Å", "TaSi₂ ends, before relaxing and in one cell of its face, in TaSi₂, TaSi₂ at 2.2 Å", "TaSi₂ is chiral, and the search may have laid it in either hand"], "other_endings": [], "bonding": "shortest distance across 2.81 Å (Si–Te, the film's atom first); contacts within 1.17 times their covalent radii and 0.7 Å of both atoms' shortest: Si–Te 1.3 per nm² at 2.81 Å, Ta–Te 6.6 per nm² at 2.93–3.46 Å", "structure": {"cell_A": [[-1.773, 9.212, 0.0], [-7.092, -6.142, 0.0], [0.0, 0.0, 51.84]], "symbols": "Te Mo Te Te Mo Te Te Mo Te Te Mo Te Te Mo Te Te Mo Te Te Mo Te Te Mo Te Te Mo Te Te Mo Te Te Mo Te Te Mo Te Te Mo Te Te Mo Te Te Mo Te Te Mo Te Te Mo Te Te Mo Te Te Mo Te Te Mo Te Te Mo Te Te Mo Te Te Mo Te Te Mo Te Te Mo Te Te Mo Te Te Mo Te Te Mo Te Ta Si Si Ta Si Si Ta Si Si Ta Si Si Ta Si Si Ta Si Si Ta Si Si Ta Si Si Ta Si Si Ta Si Si Ta Si Si Ta Si Si Ta Si Si Ta Si Si Ta Si Si Ta Si Si Ta Si Si Ta Si Si Ta Si Si Ta Si Si Ta Si Si Ta Si Si Ta Si Si Ta Si Si", "substrate_atoms": 84, "positions_from_the_learned_potential_A": [[-3.55, -2.05, 6.57], [-5.33, -1.02, 8.36], [-3.55, -2.05, 10.15], [-5.32, -1.02, 13.63], [-3.55, -2.05, 15.42], [-5.32, -1.02, 17.22], [-3.55, -2.05, 20.75], [-5.32, -1.02, 22.54], [-3.55, -2.05, 24.34], [-5.29, -0.98, 27.86], [-3.58, -2.04, 29.69], [-5.39, -0.96, 31.49], [-5.32, 1.02, 6.57], [-7.1, 2.05, 8.36], [-5.32, 1.02, 10.15], [-7.09, 2.05, 13.63], [-5.32, 1.02, 15.42], [-7.09, 2.05, 17.22], [-5.32, 1.02, 20.75], [-7.09, 2.05, 22.54], [-5.32, 1.02, 24.34], [-7.04, 2.02, 27.82], [-5.26, 1.06, 29.68], [-7.1, 2.09, 31.37], [-1.78, 1.02, 6.57], [-3.55, 2.05, 8.36], [-1.78, 1.02, 10.15], [-3.55, 2.05, 13.63], [-1.77, 1.02, 15.42], [-3.55, 2.05, 17.22], [-1.77, 1.02, 20.75], [-3.55, 2.05, 22.54], [-1.77, 1.02, 24.34], [-3.49, 2.03, 27.87], [-1.74, 0.97, 29.68], [-3.43, 2.08, 31.51], [-3.55, 4.09, 6.57], [-5.33, 5.12, 8.36], [-3.55, 4.09, 10.15], [-5.32, 5.12, 13.63], [-3.55, 4.09, 15.42], [-5.32, 5.12, 17.22], [-3.55, 4.09, 20.75], [-5.32, 5.12, 22.54], [-3.55, 4.09, 24.34], [-5.29, 5.16, 27.82], [-3.54, 4.09, 29.62], [-5.33, 5.08, 31.4], [-7.1, 4.09, 6.57], [-7.1, -4.09, 8.36], [-7.1, 4.09, 10.15], [-7.09, -4.09, 13.63], [-7.09, 4.09, 15.42], [-7.09, -4.09, 17.22], [-7.09, 4.09, 20.75], [-7.09, -4.09, 22.54], [-7.09, 4.09, 24.34], [-7.11, -4.12, 27.81], [-7.07, 4.1, 29.54], [-7.03, -4.09, 31.36], [-7.1, -2.05, 6.57], [-1.78, 5.12, 8.36], [-7.1, -2.05, 10.15], [-1.77, 5.12, 13.63], [-7.09, -2.05, 15.42], [-1.77, 5.12, 17.22], [-7.09, -2.05, 20.75], [-1.77, 5.12, 22.54], [-7.09, -2.05, 24.34], [-1.76, 5.11, 27.82], [-7.06, -2.04, 29.59], [-1.74, 5.11, 31.35], [-1.78, 7.17, 6.57], [-1.78, -1.02, 8.36], [-1.78, 7.16, 10.15], [-1.77, -1.02, 13.63], [-1.77, 7.17, 15.42], [-1.77, -1.02, 17.22], [-1.77, 7.17, 20.75], [-1.77, -1.02, 22.54], [-1.77, 7.17, 24.34], [-1.8, -1.04, 27.86], [-1.77, 7.17, 29.61], [-1.76, -1.14, 31.51], [-5.72, -2.83, 45.17], [-7.47, -0.75, 45.27], [-5.74, 4.3, 45.27], [-5.27, 5.61, 43.05], [-6.22, -4.13, 43.05], [-5.21, -1.54, 43.05], [-7.04, 4.08, 40.87], [-7.06, -3.14, 40.87], [-4.37, -2.52, 40.87], [-5.71, -2.83, 38.67], [-7.52, -0.74, 38.69], [-5.68, 4.29, 38.69], [-5.26, 5.61, 36.51], [-6.22, -4.11, 36.49], [-5.21, -1.54, 36.48], [-7.05, 4.07, 34.39], [-7.03, -3.09, 34.31], [-4.4, -2.57, 34.32], [-3.06, 4.84, 45.17], [-3.04, -2.28, 45.27], [-1.31, 2.76, 45.27], [-0.84, 4.08, 43.05], [-3.56, 3.55, 43.05], [-2.55, 6.14, 43.05], [-2.61, 2.54, 40.87], [-4.4, 4.54, 40.87], [-1.71, 5.16, 40.87], [-3.06, 4.84, 38.67], [-3.09, -2.27, 38.68], [-1.25, 2.75, 38.69], [-0.84, 4.09, 36.52], [-3.55, 3.55, 36.49], [-2.55, 6.14, 36.48], [-2.67, 2.51, 34.32], [-4.3, 4.59, 34.32], [-1.75, 5.13, 34.27], [-2.17, 0.24, 45.17], [-3.92, 2.32, 45.27], [-2.19, 7.37, 45.27], [-1.73, 8.68, 43.05], [-2.67, -1.06, 43.05], [-1.66, 1.53, 43.05], [-3.5, 7.15, 40.87], [-3.51, -0.07, 40.87], [-0.83, 0.55, 40.87], [-2.17, 0.24, 38.67], [-3.98, 2.34, 38.69], [-2.13, 7.36, 38.68], [-1.72, 8.69, 36.52], [-2.67, -1.06, 36.49], [-1.67, 1.55, 36.49], [-3.48, 7.21, 34.32], [-3.48, -0.04, 34.33], [-0.85, 0.57, 34.33], [-6.6, 1.77, 45.17], [-6.58, -5.35, 45.27], [-4.85, -0.31, 45.27], [-4.39, 1.01, 43.05], [-7.1, 0.48, 43.05], [-6.1, 3.07, 43.05], [-6.16, -0.53, 40.87], [-7.94, 1.47, 40.87], [-5.26, 2.09, 40.87], [-6.6, 1.77, 38.67], [-6.63, -5.34, 38.68], [-4.79, -0.32, 38.69], [-4.39, 1.01, 36.53], [-7.1, 0.47, 36.49], [-6.1, 3.07, 36.51], [-6.11, -0.54, 34.31], [-7.88, 1.46, 34.32], [-5.35, 2.05, 34.34]], "relaxed_positions_A": [[-3.55, -2.05, 6.57], [-5.33, -1.02, 8.36], [-3.55, -2.05, 10.15], [-5.32, -1.02, 13.63], [-3.55, -2.05, 15.42], [-5.32, -1.02, 17.22], [-3.55, -2.05, 20.75], [-5.32, -1.02, 22.54], [-3.55, -2.05, 24.34], [-5.32, -0.97, 27.88], [-3.61, -2.05, 29.71], [-5.44, -0.95, 31.5], [-5.32, 1.02, 6.57], [-7.1, 2.05, 8.36], [-5.32, 1.02, 10.15], [-7.09, 2.05, 13.63], [-5.32, 1.02, 15.42], [-7.09, 2.05, 17.22], [-5.32, 1.02, 20.75], [-7.09, 2.05, 22.54], [-5.32, 1.02, 24.34], [-7.07, 2.05, 27.82], [-5.3, 1.07, 29.69], [-7.13, 2.15, 31.37], [-1.78, 1.02, 6.57], [-3.55, 2.05, 8.36], [-1.78, 1.02, 10.15], [-3.55, 2.05, 13.63], [-1.77, 1.02, 15.42], [-3.55, 2.05, 17.22], [-1.77, 1.02, 20.75], [-3.55, 2.05, 22.54], [-1.77, 1.02, 24.34], [-3.55, 2.06, 27.87], [-1.79, 1.01, 29.68], [-3.47, 2.11, 31.51], [-3.55, 4.09, 6.57], [-5.33, 5.12, 8.36], [-3.55, 4.09, 10.15], [-5.32, 5.12, 13.63], [-3.55, 4.09, 15.42], [-5.32, 5.12, 17.22], [-3.55, 4.09, 20.75], [-5.32, 5.12, 22.54], [-3.55, 4.09, 24.34], [-5.34, 5.18, 27.82], [-3.62, 4.1, 29.63], [-5.42, 5.08, 31.47], [-7.1, 4.09, 6.57], [-7.1, -4.09, 8.36], [-7.1, 4.09, 10.15], [-7.09, -4.09, 13.63], [-7.09, 4.09, 15.42], [-7.09, -4.09, 17.22], [-7.09, 4.09, 20.75], [-7.09, -4.09, 22.54], [-7.09, 4.09, 24.34], [-7.16, -4.08, 27.81], [-7.11, 4.14, 29.54], [-7.07, -4.07, 31.37], [-7.1, -2.05, 6.57], [-1.78, 5.12, 8.36], [-7.1, -2.05, 10.15], [-1.77, 5.12, 13.63], [-7.09, -2.05, 15.42], [-1.77, 5.12, 17.22], [-7.09, -2.05, 20.75], [-1.77, 5.12, 22.54], [-7.09, -2.05, 24.34], [-1.82, 5.14, 27.84], [-7.11, -2.02, 29.61], [-1.81, 5.16, 31.31], [-1.78, 7.17, 6.57], [-1.78, -1.02, 8.36], [-1.78, 7.16, 10.15], [-1.77, -1.02, 13.63], [-1.77, 7.17, 15.42], [-1.77, -1.02, 17.22], [-1.77, 7.17, 20.75], [-1.77, -1.02, 22.54], [-1.77, 7.17, 24.34], [-1.85, -1.02, 27.87], [-1.81, 7.23, 29.6], [-1.79, -1.11, 31.5], [-5.69, -2.85, 45.21], [-7.44, -0.76, 45.31], [-5.71, 4.29, 45.31], [-5.24, 5.6, 43.09], [-6.19, -4.14, 43.09], [-5.18, -1.55, 43.09], [-7.01, 4.06, 40.91], [-7.03, -3.15, 40.91], [-4.34, -2.53, 40.91], [-5.69, -2.85, 38.7], [-7.5, -0.75, 38.72], [-5.65, 4.27, 38.72], [-5.22, 5.6, 36.55], [-6.17, -4.14, 36.45], [-5.17, -1.56, 36.49], [-6.99, 4.03, 34.27], [-7.16, -3.1, 34.21], [-4.26, -2.58, 34.29], [-3.03, 4.83, 45.21], [-3.01, -2.3, 45.31], [-1.28, 2.75, 45.31], [-0.81, 4.06, 43.09], [-3.53, 3.54, 43.09], [-2.52, 6.12, 43.09], [-2.58, 2.53, 40.91], [-4.37, 4.52, 40.91], [-1.68, 5.14, 40.91], [-3.03, 4.84, 38.71], [-3.06, -2.28, 38.72], [-1.21, 2.74, 38.72], [-0.81, 4.06, 36.54], [-3.53, 3.53, 36.51], [-2.51, 6.14, 36.49], [-2.69, 2.51, 34.32], [-4.14, 4.72, 34.32], [-1.66, 5.04, 34.12], [-2.14, 0.22, 45.21], [-3.89, 2.31, 45.31], [-2.16, 7.36, 45.31], [-1.7, 8.67, 43.09], [-2.64, -1.07, 43.09], [-1.63, 1.52, 43.09], [-3.47, 7.14, 40.91], [-3.48, -0.08, 40.91], [-0.8, 0.54, 40.91], [-2.14, 0.23, 38.7], [-3.95, 2.33, 38.72], [-2.1, 7.34, 38.7], [-1.69, 8.67, 36.52], [-2.64, -1.07, 36.49], [-1.64, 1.55, 36.49], [-3.41, 7.25, 34.31], [-3.48, -0.05, 34.32], [-0.8, 0.62, 34.31], [-6.57, 1.76, 45.21], [-6.55, -5.37, 45.31], [-4.82, -0.32, 45.31], [-4.36, 0.99, 43.09], [-7.07, 0.47, 43.09], [-6.07, 3.05, 43.09], [-6.13, -0.54, 40.91], [-7.91, 1.45, 40.91], [-5.23, 2.07, 40.91], [-6.57, 1.76, 38.7], [-6.61, -5.35, 38.7], [-4.76, -0.34, 38.72], [-4.36, 0.99, 36.56], [-7.07, 0.43, 36.51], [-6.07, 3.09, 36.48], [-6.1, -0.64, 34.34], [-7.85, 1.37, 34.29], [-5.4, 1.91, 34.34]], "largest_force_eV_per_A": 0.077}, "run_times": ["structure search with the learned potential PET-MAD and D3 (156 atoms): 166 s on 16 vCPUs (Intel Xeon).", "r²SCAN+rVV10 potentials and edges of a bulk crystal in our DFT code (6 atoms): 4 s on 16 vCPUs (AMD EPYC).", "HSE06 band edges of a bulk crystal in our DFT code (6 atoms): 31 s on 16 vCPUs (Intel Xeon).", "r²SCAN+rVV10 relaxation of a slab in our DFT code, 3 runs (72 to 156 atoms): 55 to 581 s each on 16 vCPUs (AMD EPYC).", "r²SCAN+rVV10 single point of a slab in our DFT code, 3 runs (72 to 156 atoms): 44 to 441 s each on 16 vCPUs (AMD EPYC)."]}